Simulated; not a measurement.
{"series": "Core-level shifts of the host's atoms around a guest on a site of N next to a vacancy of Ga in wurtzite GaN", "what_changes": "the guest and the charge, and with them at times the shape or the kind of site", "about": "These values are gathered from the members' own records, and the series may have further members that aren't given here. A pair of members is compared in the methods that have both. The methods disagree on it if two put it in opposite orders, each by more than any stated margin, and it's otherwise too close to tell if one is within that margin. Signs are counted likewise. A percentage is null where the mean size is within the margin. Agreement between methods doesn't show that they're right.", "quantities": [{"quantity": "the Ga 2p shift of the defect's own Ga, or else of the one whose bonds it changes most, or if our count of bonds finds none, of the one within 5.5 Å that has the largest initial-state shift, against its own site in the perfect crystal (or, if it's on none, the mean of the sites), in eV", "methods_and_checks": ["Each is a ΔSCF shift in VASP, with a whole core hole, on r²SCAN's structure in a cell of 156 sites, and is positive for a higher binding energy. A small v is a vacancy. This method missed its lab check: r²SCAN's shifts of hosts' atoms were a mean 56% off those measured for the same bonds at surfaces, at interfaces and in films, mostly too large at charged defects and too small at neutral ones, and its shifts of guests were 89% off. That of Si–H in silicon had the wrong sign, and no metal's line was checked."], "members": [{"member": "As_N–v_Ga(-3)", "note": "The Ga is on or near a site of its own, 2.3 Å from the nearest part of the defect, and has 3 N at 1.97 to 1.98 Å and 1 As at 2.32 Å.", "r²SCAN": -1.49, "HSE06": -1.52, "PBEsol": -1.46}, {"member": "F_N–v_Ga(-1)", "note": "The Ga is on or near a site of its own, 2.1 Å from the nearest part of the defect, and has 3 N at 1.89 to 1.91 Å and 1 F at 2.06 Å. Another Ga's initial-state shift in r²SCAN is the other way, -0.87 eV against this one's +0.51.", "r²SCAN": 0.6, "HSE06": 0.65, "PBEsol": 0.54}, {"member": "O_N–v_Ga(-2)", "note": "The Ga is on or near a site of its own, 1.9 Å from the nearest part of the defect, and has 1 O at 1.90 Å and 3 N at 1.92 to 1.95 Å.", "r²SCAN": -0.36, "HSE06": -0.35, "PBEsol": -0.37}, {"member": "P_N–v_Ga(-3)", "note": "The Ga is on or near a site of its own, 2.2 Å from the nearest part of the defect, and has 3 N at 1.97 to 1.98 Å and 1 P at 2.23 Å.", "r²SCAN": -1.46, "HSE06": -1.49, "PBEsol": -1.43}, {"member": "S_N–v_Ga(-2)", "note": "The Ga is on or near a site of its own, 2.3 Å from the nearest part of the defect, and has 3 N at 1.92 to 1.94 Å and 1 S at 2.25 Å.", "r²SCAN": -0.47, "HSE06": -0.47, "PBEsol": -0.49}], "agreement": {"margin": 0.1, "all methods": {"on_each_member's_sign": {"agree": 5, "disagree": 0}, "on_each_pair's_order": {"agree": 9, "disagree": 0, "too_close_to_tell": 1}}, "HSE06 against r²SCAN": {"on_each_member's_sign": {"agree": 5, "disagree": 0}, "on_each_pair's_order": {"agree": 9, "disagree": 0, "too_close_to_tell": 1}, "mean_difference": 0.0, "mean_absolute_difference_as_percent_of_the_mean_size": 2.7, "mean_absolute_difference_in_changes_between_members_as_percent_of_their_mean_size": 3.8}, "PBEsol against r²SCAN": {"on_each_member's_sign": {"agree": 5, "disagree": 0}, "on_each_pair's_order": {"agree": 9, "disagree": 0, "too_close_to_tell": 1}, "mean_difference": -0.006, "mean_absolute_difference_as_percent_of_the_mean_size": 3.4, "mean_absolute_difference_in_changes_between_members_as_percent_of_their_mean_size": 4.4}}}, {"quantity": "the N 1s shift of any N that is bonded to H, or else of the defect's own N, or else of the one whose bonds it changes most, or if our count of bonds finds none, of the one within 5.5 Å that has the largest initial-state shift, against its own site in the perfect crystal (or, if it's on none, the mean of the sites), in eV", "methods_and_checks": ["Each is a ΔSCF shift in VASP, with a whole core hole, on r²SCAN's structure in a cell of 156 sites, and is positive for a higher binding energy. A small v is a vacancy. This method missed its lab check: r²SCAN's shifts of hosts' atoms were a mean 56% off those measured for the same bonds at surfaces, at interfaces and in films, mostly too large at charged defects and too small at neutral ones, and its shifts of guests were 89% off. That of Si–H in silicon had the wrong sign, and no metal's line was checked."], "members": [{"member": "As_N–v_Ga(-3)", "note": "The N is on or near a site of its own, 2.2 Å from the nearest part of the defect, and has 3 Ga at 1.84 to 1.86 Å.", "r²SCAN": -2.56, "HSE06": -2.63, "PBEsol": -2.45}, {"member": "F_N–v_Ga(-1)", "note": "The N is on or near a site of its own, 2.1 Å from the nearest part of the defect, and has 3 Ga at 1.85 to 1.86 Å.", "r²SCAN": -1.86, "HSE06": -1.93, "PBEsol": -1.8}, {"member": "O_N–v_Ga(-2)", "note": "The N is on or near a site of its own, 2.1 Å from the nearest part of the defect, and has 3 Ga at 1.85 Å.", "r²SCAN": -2.18, "HSE06": -2.26, "PBEsol": -2.12}, {"member": "P_N–v_Ga(-3)", "note": "The N is on or near a site of its own, 2.2 Å from the nearest part of the defect, and has 3 Ga at 1.84 to 1.85 Å.", "r²SCAN": -2.57, "HSE06": -2.65, "PBEsol": -2.47}, {"member": "S_N–v_Ga(-2)", "note": "The N is on or near a site of its own, 2.1 Å from the nearest part of the defect, and has 3 Ga at 1.85 Å.", "r²SCAN": -2.21, "HSE06": -2.29, "PBEsol": -2.13}], "agreement": {"margin": 0.1, "all methods": {"on_each_member's_sign": {"agree": 5, "disagree": 0}, "on_each_pair's_order": {"agree": 8, "disagree": 0, "too_close_to_tell": 2}}, "HSE06 against r²SCAN": {"on_each_member's_sign": {"agree": 5, "disagree": 0}, "on_each_pair's_order": {"agree": 8, "disagree": 0, "too_close_to_tell": 2}, "mean_difference": -0.076, "mean_absolute_difference_as_percent_of_the_mean_size": 3.3, "mean_absolute_difference_in_changes_between_members_as_percent_of_their_mean_size": 1.7}, "PBEsol against r²SCAN": {"on_each_member's_sign": {"agree": 5, "disagree": 0}, "on_each_pair's_order": {"agree": 8, "disagree": 0, "too_close_to_tell": 2}, "mean_difference": 0.082, "mean_absolute_difference_as_percent_of_the_mean_size": 3.6, "mean_absolute_difference_in_changes_between_members_as_percent_of_their_mean_size": 7.8}}}]}